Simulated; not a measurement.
{"property": "nucleation of a metal on a surface: a small cluster, flat against heaped", "metal": "Mg", "atoms": 3, "substrate": "bare wurtzite ZnO(10-10)", "series": ["Mg clusters on bare wurtzite ZnO(10-10), by the number of atoms", "Clusters of 3 atoms on bare wurtzite ZnO(10-10), by the metal", "Clusters of 3 Mg atoms, by the substrate"], "slab": "The slab was cut from the bulk crystal, with 4 bilayers, of which the lowest 2 are held. Its back is bare and relaxed. Its cell has 128 atoms.", "method": "Plane-wave PAW DFT, with a dipole correction, a 2×2 k-mesh shifted off Γ and 0.03 eV of Gaussian smearing, from which the energies are extrapolated to none. r²SCAN+rVV10 (cutoff 570 eV) chose the structures. PBEsol (510 eV) and rev-vdW-DF2 (510 eV) relaxed those again wherever they give a value, with no wider search. All are on r²SCAN+rVV10's lattice. In the DFT code each final energy had a search for lower electronic states with collinear spins, which doesn't try every magnetic order. There is no spin–orbit, zero-point or thermal term, and no vibrations were calculated. The free atom is in each method's lowest state, which needn't be the real atom's.", "search": "The learned potentials PET-MAD-S v1.6.0 and PET-OMat-S v1.0.0 (with D3) and a third one relaxed 370 random, grown and altered starts, and any that split or came within 4.3 Å of its periodic image was dropped. r²SCAN+rVV10 at 450 eV on a 1×1 k-mesh shifted off Γ began to relax 21 of their low structures, and went on with 7, of which 4 had the full settings. A potential also chose some of the relaxations' steps, but every structure here ends on DFT's own forces (at most 0.06 eV/Å, or 0.08 in the other relaxed methods).", "definitions": "A cluster is heaped if an atom sits on top of others, or stands over 1.2 Å above one and clearly further from the slab, so an upright one counts. Any other is called flat, and can be tilted, puckered or even three-dimensional. Either may be a saddle. One under which a bond of the slab has parted counts apart, as reacted. Reactions, alloying and defects weren't searched for. But for their difference, the energies are of the lower of flat and heaped, and a positive binding is a gain.", "known_errors": "This method missed our own marks against measurements. In r²SCAN+rVV10, dimers' binding on metals had a median error of 47% (0.09 eV; always guessing the measured median gives 34%), too strong in 6 of 14, with the right sign in 10 of 11 changes over 0.1 eV. Lone atoms' binding, nearly all on metals, had a median error of 26% (0.53 eV; always guessing the measured median gives 15%), too strong in 21 of 26, with the right sign in 48 of 62 changes over 0.1 eV. Whether the flat cluster of six is the lower gave the observed wetting in 50 of 59 pairs, and wrongly said 'wets' in 9 and 'does not wet' in 0, while guessing that metals alone are wetted gets 50. No nitride, silica or passivated face was among these. A search of twice the effort from another seed, on 25 random pairs of this sort, ended over 0.1 eV lower for 8 of 129 structures and as much higher for 1 (by at most 1.2 eV, or 11% of that one's binding against free atoms). It found 6 forms that the first hadn't, and missed 3. With a denser mesh (and a metal one layer thicker) or a wider sheet, the binding per atom of 12 clusters of four against free atoms moved by at most 0.09 eV (2%). Heaped less flat moved by at most 0.11 eV (10% of its mean size), but for one case whose new search missed the lowest heap, by 2.0 eV.", "doubts": ["Some of these results are doubtful; see the notes after them."], "energies_eV": {"heaped less flat, for the whole cluster (positive if flat is lower)": {"r²SCAN+rVV10": 0.47, "PBEsol": 0.47, "rev-vdW-DF2": 0.49}, "binding per atom, against lone adatoms": {"r²SCAN+rVV10": -0.1, "PBEsol": -0.1, "rev-vdW-DF2": -0.2}, "binding of the last atom, against a lone adatom": {"r²SCAN+rVV10": -0.47, "PBEsol": -0.57, "rev-vdW-DF2": -0.62}, "energy per atom over the bulk metal": {"r²SCAN+rVV10": -0.13, "PBEsol": -0.15, "rev-vdW-DF2": -0.39}, "binding per atom, against free atoms": {"r²SCAN+rVV10": 1.94, "PBEsol": 1.87, "rev-vdW-DF2": 1.76}}, "agreement_on_the_sign": {"heaped less flat, for the whole cluster (positive if flat is lower)": "all 3 methods agree", "binding per atom, against lone adatoms": "all 3 methods agree"}, "reacted_over_the_lowest_intact_in_r²SCAN+rVV10_eV": -1.4, "structures_in_r²SCAN+rVV10": {"surface_cell_ang": [[12.9, 0.0], [0.0, 10.39]], "flat": {"shape": "planar", "raised_atoms": 0, "distances_between_neighbours_ang": [3.22, 3.32], "each_atom's_nearest_in_the_slab_ang": ["O 1.97, O 1.98", "O 2.03, O 2.05", "O 2.06, O 2.20, O 2.27"], "heights_over_the_clean_slab's_highest_atom_but_H_ang": [1.37, 1.31, 1.07], "largest_move_of_a_slab_atom_but_H_ang": 0.69, "bader_charge_e": 4.3, "atoms'_Hirshfeld_moments_muB": [0.0, 0.0, 0.0], "moment_of_the_cell_muB": 0.0, "highest_filled_and_lowest_empty_level_on_the_mesh_from_the_vacuum_eV": [-3.31, -2.91], "binding_within_the_cluster_lifted_off_and_frozen_eV": 0.36, "binding_of_that_frozen_cluster_to_the_slab_eV": 5.47, "distance_to_its_periodic_image_ang": 7.1, "atoms_from_its_middle_ang": ["Mg -1.04 2.38 0.12", "Mg 2.11 -1.44 0.06", "Mg -1.07 -0.93 -0.18"], "nearest_slab_atoms_ang": ["O -2.45 2.91 -1.15", "O 0.47 2.80 -1.09", "O 3.59 -2.21 -1.08", "O 0.59 -2.18 -1.10", "O -2.38 -2.18 -1.16", "O -0.91 0.18 -2.07", "Zn -0.95 -1.73 -2.52", "Zn -2.72 0.90 -1.09", "Zn 2.24 -1.67 -2.47", "Zn -0.97 3.54 -2.29", "Zn 0.87 0.84 -0.98", "O 2.26 0.26 -2.26", "Zn 0.60 -4.07 -1.47"]}, "heaped": {"shape": "planar", "raised_atoms": 1, "distances_between_neighbours_ang": [3.12, 3.23], "each_atom's_nearest_in_the_slab_ang": ["O 1.98, O 1.99", "O 2.00, O 2.02", "Zn 3.43"], "heights_over_the_clean_slab's_highest_atom_but_H_ang": [1.47, 1.37, 2.74], "largest_move_of_a_slab_atom_but_H_ang": 0.51, "bader_charge_e": 2.39, "atoms'_Hirshfeld_moments_muB": [0.3, 0.2, 0.3], "moment_of_the_cell_muB": 0.5, "work_function_eV": 3.3, "binding_within_the_cluster_lifted_off_and_frozen_eV": 0.29, "binding_of_that_frozen_cluster_to_the_slab_eV": 5.07, "distance_to_its_periodic_image_ang": 4.6, "atoms_from_its_middle_ang": ["Mg 0.00 -2.87 -0.39", "Mg 0.02 2.90 -0.49", "Mg -0.03 -0.03 0.88"], "nearest_slab_atoms_ang": ["O 1.43 -2.90 -1.76", "O -1.45 -2.90 -1.75", "O 1.43 2.38 -1.82", "O -1.44 2.41 -1.80", "Zn 0.00 2.99 -3.11", "Zn 0.00 -2.27 -2.99", "Zn 1.43 -4.90 -1.77", "Zn -1.47 -4.86 -1.89", "O 0.00 4.91 -3.02", "Zn -1.58 0.54 -2.12", "Zn 1.57 0.52 -2.16"]}, "reacted": {"shape": "planar", "distances_between_neighbours_ang": [3.16, 3.88], "each_atom's_nearest_in_the_slab_ang": ["O 2.00, O 2.07", "O 1.95, O 1.96, O 1.97", "O 1.94, O 2.00, O 2.01"], "heights_over_the_clean_slab's_highest_atom_but_H_ang": [1.44, 1.32, 1.28], "slab_bonds_parted": {"O–Zn": 2}, "largest_move_of_a_slab_atom_but_H_ang": 2.19, "bader_charge_e": 4.32, "atoms'_Hirshfeld_moments_muB": [0.3, 0.2, 0.0], "moment_of_the_cell_muB": 0.1, "highest_filled_and_lowest_empty_level_on_the_mesh_from_the_vacuum_eV": [-3.21, -3.15], "distance_to_its_periodic_image_ang": 6.4, "atoms_from_its_middle_ang": ["Mg 2.03 -1.91 0.09", "Mg -1.03 2.89 -0.03", "Mg -0.99 -0.99 -0.07"], "nearest_slab_atoms_ang": ["O -1.08 0.95 -0.13", "O 0.38 3.20 -1.34", "O -2.49 3.23 -1.30", "O -2.41 -1.62 -1.32", "O 3.55 -1.88 -1.21", "O 0.52 -1.55 -1.27", "Zn -1.03 -0.87 -2.64", "Zn 2.15 -1.14 -2.46", "Zn -1.07 4.08 -2.44", "Zn -2.41 1.28 -1.72", "Zn 0.44 -3.76 -1.14", "Zn 0.27 1.27 -1.80", "Zn 3.71 -3.76 -1.68", "Zn -2.57 -3.53 -1.58"]}}, "lone_adatom": {"binding_against_the_free_atom_eV": {"r²SCAN+rVV10": 2.04, "PBEsol": 1.97, "rev-vdW-DF2": 1.96}, "in_r²SCAN+rVV10": {"each_atom's_nearest_in_the_slab_ang": ["O 1.97, O 1.97"], "heights_over_the_clean_slab's_highest_atom_but_H_ang": [1.42], "largest_move_of_a_slab_atom_but_H_ang": 0.3, "bader_charge_e": 1.17, "atoms'_Hirshfeld_moments_muB": [0.0], "moment_of_the_cell_muB": 0.0, "highest_filled_and_lowest_empty_level_on_the_mesh_from_the_vacuum_eV": [-4.4, -3.73]}}, "free_atom's_unpaired_electrons": {"r²SCAN+rVV10": 0.0, "PBEsol": 0.0, "rev-vdW-DF2": 0.0, "HSE06+D3(BJ)": 0.0}, "bulk_metal_cohesive_energy_eV": {"r²SCAN+rVV10": 1.82, "PBEsol": 1.72, "rev-vdW-DF2": 1.37}, "clean_slab_in_r²SCAN+rVV10": {"band_edges_from_the_vacuum_on_a_2x2_mesh_through_Gamma_eV": [-5.91, -4.65]}, "other_runs": "Those of the lone adatom, the clean slab and the other references are in this pair's record of two atoms, and each smaller cluster's in its own.", "notes_on_the_results": {"doubts": ["With 3 Mg a learned potential gave a lower structure that came too near its periodic image, such as an endless chain, so a larger cell may hold a lower and longer shape.", "With 1, 2 and 3 Mg a reacted structure lies lower in r²SCAN+rVV10, so the intact ones that the energies use are only metastable.", "The program questioned the state or energy of the flat cluster of 2 in HSE06+D3(BJ) (gap_may_close)."]}, "run_times": ["relaxations with a learned potential, and not DFT, 4 runs (131 atoms): 1 to 16 s each on one shared H100.", "search for a cluster's structures on the learned potential PET-MAD-S v1.6.0 (131 atoms): 881 s on 8 vCPUs (AMD EPYC).", "search for a cluster's structures on the learned potential PET-OMat-S v1.0.0 (131 atoms): 820 s on 8 vCPUs (AMD EPYC).", "r²SCAN+rVV10 points of a first look at a cluster, in the DFT code, 12 runs (131 atoms): 13 to 24 s each on one H100.", "r²SCAN+rVV10 points of a first look at a cluster (first steps chosen on PET-MAD-S v1.6.0, corrected to them), in the DFT code, 5 runs (131 atoms): 23 to 28 s each on one H100.", "r²SCAN+rVV10 points of a first look at a cluster (first steps chosen on PET-OMat-S v1.0.0, corrected to them), in the DFT code, 4 runs (131 atoms): 21 to 33 s each on one H100.", "r²SCAN+rVV10 points that relax a cluster (first steps chosen on PET-OMat-S v1.0.0, corrected to them), in the DFT code, 2 runs (131 atoms): 37 to 49 s each on one H100.", "r²SCAN+rVV10 points that relax a cluster (first steps chosen on PET-MAD-S v1.6.0, corrected to them), in the DFT code, 3 runs (131 atoms): 20 to 27 s each on one H100.", "r²SCAN+rVV10 points that relax a cluster, in the DFT code, 2 runs (131 atoms): 17 to 43 s each on one H100.", "r²SCAN+rVV10 points that relax a cluster, with the search for lower states (first steps chosen on PET-OMat-S v1.0.0, corrected to them), in the DFT code, 2 runs (131 atoms): 34 to 53 s each on one H100.", "r²SCAN+rVV10 points that relax a cluster, with the search for lower states (first steps chosen on PET-MAD-S v1.6.0, corrected to them), in the DFT code (131 atoms): 56 s on one H100.", "r²SCAN+rVV10 points that relax a cluster, with the search for lower states, in the DFT code (131 atoms): 35 s on one H100.", "PBEsol points that relax a cluster, with the search for lower states (first steps chosen on PET-OMat-S v1.0.0, corrected to them), in the DFT code (131 atoms): 35 s on one H100.", "rev-vdW-DF2 points that relax a cluster, with the search for lower states (first steps chosen on PET-OMat-S v1.0.0, corrected to them), in the DFT code (131 atoms): 44 s on one H100.", "r²SCAN+rVV10 single points of a cluster lifted off its slab, with the search for lower states, in the DFT code, 2 runs (3 atoms): 10 s each on one H100.", "PBEsol points that relax a cluster, with the search for lower states (first steps chosen on PET-MAD-S v1.6.0, corrected to them), in the DFT code (131 atoms): 51 s on one H100.", "rev-vdW-DF2 points that relax a cluster, with the search for lower states (first steps chosen on PET-MAD-S v1.6.0, corrected to them), in the DFT code (131 atoms): 72 s on one H100."]}